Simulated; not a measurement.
{"formula": "TcBe8Al3", "space_group": "P3m1", "property": "orbital make-up of the electronic states", "method": {"name": "r²SCAN, with Löwdin's projections of the states", "program": "our DFT code", "known_error": "In our tests on 61 crystals, our DFT code and VASP agreed within 0.05 eV on a centre and 1 point on a share nine times in ten, but another choice of orbitals often changes a share by 10 to 60% of itself, and typically moves a centre by 0.1 eV, or by 0.3 for an early metal's d and 0.7 for a metal's p."}, "notes": ["Our DFT code projects the states on free atoms' orbitals, made orthogonal by Löwdin's method, and our own script averages over energy, so counts and shares are approximate.", "A shell's centre is the mean energy of the middle 80% of its filled states, over all its element's atoms, and its marks are the means around their 10% and 90% points. Its count includes its share of the bonds, so a formally empty shell has one too.", "Energies are from the Fermi level, and states are counted down to −12 eV, or −17 for Al 3p. A shell may have gaps between its marks, so its centre is a mean and needn't be a level. Weight in a distant band can pull a mark far out, and the centre too.", "Densities of states are of both spins, and are converged to about 5%, except beside narrow peaks and in dips. Those at the Fermi level are averaged over about 0.1 eV, so beside a steep edge they take in its tail."], "caution": "Some of these results are doubtful; see the notes after them.", "values": {"filled_shells": {"Tc 4d": {"electrons_per_atom": 6.3, "centre_eV": -2.6, "lower_mark_eV": -5.4, "upper_mark_eV": -1.0}, "Al 3p": {"electrons_per_atom": 1.7, "centre_eV": -5.08, "lower_mark_eV": -9.2, "upper_mark_eV": -1.5}}, "states_at_the_fermi_level_per_eV_per_atom": 0.21, "mean_states_per_eV_per_atom_in_ranges_from_the_fermi_level": {"−1.5 to 0 eV": 0.2, "−0.3 to 0 eV": 0.19, "0 to 0.3 eV": 0.15, "0 to 1.5 eV": 0.26}, "shares_at_the_fermi_level_percent": {"Tc 4d": 28, "Al 3p": 11, "the rest": 61}, "states_at_the_fermi_level_per_eV_per_atom_of_its_element": {"Tc 4d": 0.71, "Al 3p": 0.089}}, "structure": {"cell": {"a": 4.424, "c": 7.052}, "sites": [["Tc", "1a", 0, 0, 0], ["Be", "1b", "1/3", "2/3", 0.0553], ["Be", "1b", "1/3", "2/3", 0.5499], ["Be", "3d", 0.164, 0.836, 0.3041], ["Be", "3d", 0.499, 0.501, 0.8097], ["Al", "1a", 0, 0, 0.6321], ["Al", "1c", "2/3", "1/3", 0.1059], ["Al", "1c", "2/3", "1/3", 0.4959]], "relaxed_in": "r²SCAN", "starting_structure": "a guess, made by putting other elements into another crystal's structure, and relaxing or resizing it with learned potentials"}, "ground_state": {"method": "r²SCAN", "program": "our DFT code", "energy_above_hull_meV_per_atom": 0, "magnetic_order": "none"}, "notes_on_the_results": {"notes": ["Within 1.5 eV of the Fermi level the density of states, per eV and atom and averaged over about 0.1 eV, is highest (0.45) at +0.70 eV. It stays above half of that from +0.43 to +1.33 eV. Within 1.5 eV of the Fermi level it is lowest (0.080) at −0.95 eV.", "The rest of the states lies in shells that aren't named, such as most elements' outer s, or in no orbital, as between the atoms. At the Fermi level it is so large that the named shells are a poor description. Most metals' empty p shells aren't projected on, so their neighbours' counts and shares take in part of that weight."]}, "run_times": {"this_property": ["Our DFT code, r²SCAN single point with density of states (12 atoms, 405 k-points, 2,890-point k-mesh for the density of states): 19 s on 16 vCPUs (Intel Xeon)."]}}